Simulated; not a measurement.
{"series": "Si in place of Cu at the dislocations of Cu", "what_changes": "the dislocation", "about": "These values are gathered from the members' own records, and the series may have further members that aren't given here. A pair of members is compared in the methods that have both. The methods disagree on it if two put it in opposite orders, each by more than any stated margin, and it's otherwise too close to tell if one is within that margin. Signs are counted likewise. A percentage is null where the mean size is within the margin. Agreement between methods doesn't show that they're right.", "quantities": [{"quantity": "the binding energy at the best place found, in eV (positive for attraction)", "methods_and_checks": ["Plane-wave PAW DFT, on periodic arrays of dislocations 1 to 4 nm apart. PBEsol relaxed the structures, or RPBE those of Fe, Co and Ni, and the other methods are single points. This kind of calculation narrowly missed its check against measurements. r²SCAN gave 9 of 13 bindings within a factor of 1.5 (median error 18%), while H in Al, N in Fe, O in Ta and Ag in Al were 36 to 70% too weak. Differences between like cases had 13 of 16 signs right, but a median error of 53%, where 50% was allowed. That covers only the hosts Al, Fe, Ni, Cu, Ag, Ta and W."], "members": [{"member": "1/2⟨110⟩ 60° dislocation", "PBEsol": 0.14, "r²SCAN": 0.14, "RPBE": 0.13}, {"member": "1/2⟨110⟩ edge dislocation", "PBEsol": 0.13, "r²SCAN": 0.14, "RPBE": 0.13}], "agreement": {"margin": 0.03, "all methods": {"on_each_member's_sign": {"agree": 2, "disagree": 0}, "on_each_pair's_order": {"agree": 0, "disagree": 0, "too_close_to_tell": 1}}, "r²SCAN against PBEsol": {"on_each_member's_sign": {"agree": 2, "disagree": 0}, "on_each_pair's_order": {"agree": 0, "disagree": 0, "too_close_to_tell": 1}, "mean_difference": 0.005, "mean_absolute_difference_as_percent_of_the_mean_size": 3.7, "mean_absolute_difference_in_changes_between_members_as_percent_of_their_mean_size": null}, "RPBE against PBEsol": {"on_each_member's_sign": {"agree": 2, "disagree": 0}, "on_each_pair's_order": {"agree": 0, "disagree": 0, "too_close_to_tell": 1}, "mean_difference": -0.005, "mean_absolute_difference_as_percent_of_the_mean_size": 3.7, "mean_absolute_difference_in_changes_between_members_as_percent_of_their_mean_size": null}}}]}